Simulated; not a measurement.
{"title": "Ordered monolayers of R–SH (R = butyl) on bare hexagonal La₂O₃(0001)", "method": "Plane-wave PAW DFT in VASP 6.6.1, at 0 K with no vibrations. rev-vdW-DF2 relaxed the structures, and r²SCAN+rVV10, optB88-vdW and BEEF-vdW are single points on those. The three vdW-DFs use VASP's recommended PAW datasets at 500 eV, and r²SCAN+rVV10 harder ones at 600 eV. The single points have real-space projectors, a dipole correction and on a metal a finer mesh of k-points than the relaxations. Smearing is Gaussian, of 0.15 eV on a metal and otherwise 0.03, and energies are extrapolated to none. At each density, rigid molecules with extended chains were packed from random starts, the learned potential PET-MAD-S with D3 relaxed and varied the best of those, and DFT relaxed the lowest few. The free molecule is the lowest of up to four conformers, with its chain extended. A second search on the potential began from the lowest arrangements of the heads and their protons that it had found with ethyl tails. Where a layer seemed to lie too high it had a further start, which was built from a like layer with another tail or on a like face, or came from a longer search on the potential.", "known_errors": "This kind of calculation missed our marks against measured monolayers, each of which was compared at its measured density, or else at the one with the lowest energy per molecule. For 33 layers the change of work function was off by 0.5 to 0.6 eV (69 to 87%, by the functional), mostly too negative, which is about as poor as guessing one value. Only 8 of those were measured from a clean face, and there rev-vdW-DF2 was off by 0.4 eV (56%). The tilts of 22 were off by 23° (109%), mostly too large. The thicknesses of 13 were off by 18%, and the densities of 18 by 19%, both mostly too small. The energies are unchecked. A second, harder search of 55 random layers found a packing over 0.1 eV lower for 3 of them, by up to 0.3 eV (16%). It moved their changes of work function, which depend strongly on the packing, by about 0.14 eV (12%) on average, and by up to 1.6 eV. Finer k-points moved 16 layers' energies by at most 0.02 eV (0.3% on average). The layer is a perfect crystal with at most three molecules in its cell, on a flat face. So small a cell can space the heads unevenly, which overstates a layer's crowding. A real layer has disordered chains, domains and pinholes, and may rebuild the face, as thiolates do on Cu, Ag and Au by binding adatoms. The search started from the stated form of the head, with acidic protons free to move, so another form may be lower. No barrier to forming the layer, or to its falling apart, was calculated. The energies leave out the entropy that a gas loses on binding, and any solvent, so they don't by themselves say which density forms. ", "face": {"name": "bare hexagonal La₂O₃(0001)", "made": "The slab was cut from the bulk crystal, with 2 layers of five planes, of which the lowest is held. Its back is bare and relaxed. It keeps the lattice constants of r²SCAN+rVV10, and was relaxed again in each layer's own cell."}, "molecule": {"formula": "C₄H₁₀S", "smiles": "SCCCC", "R": "butyl"}, "equation": "R–SH → RS* + H*", "notation": "* marks what is on the face, and a negative energy is downhill from the clean face and the gas. The H* is on one of the face's anions. A tilt is from the face's normal, and the thickness runs from the clean face's highest atom to each molecule's highest, both other than H, and is averaged over the cell's molecules. The change of work function is that of the vacuum level over the face, against that under the slab. It leaves out band bending.", "layers": [{"molecules_per_nm²": 4.99, "area_per_molecule_Å²": 20.0, "molecules_in_the_cell": 2, "k_points": "3×3", "energy_of_the_equation_per_molecule_eV": {"rev-vdW-DF2": -1.18, "r²SCAN+rVV10": -1.42, "optB88-vdW": -1.29, "BEEF-vdW": -0.6}, "energy_per_area_in_rev-vdW-DF2_eV_per_nm²": -5.9, "change_of_work_function_eV": {"rev-vdW-DF2": -0.07, "r²SCAN+rVV10": 0.02, "optB88-vdW": -0.04, "BEEF-vdW": 0.05}, "tilt_of_each_tail_degrees": [22, 4], "thickness_Å": 6.6, "gauche_bonds_within_the_cell's_tails": 0, "each_molecule's_bonds_to_the_face_Å": ["S–La 3.02, S–La 3.07, S–La 3.10", "S–La 2.99, S–La 3.02, S–La 3.09"], "packings_relaxed_with_the_potential": 393, "DFT's_other_packings_above_it_eV_per_molecule": [0.06, 0.15], "notes_on_the_results": {"doubts": ["One of the face's O has moved by 1.0 Å under the layer, and the values include that change of the face."]}}, {"molecules_per_nm²": 3.74, "area_per_molecule_Å²": 26.7, "molecules_in_the_cell": 2, "k_points": "2×3", "energy_of_the_equation_per_molecule_eV": {"rev-vdW-DF2": -1.63, "r²SCAN+rVV10": -1.85, "optB88-vdW": -1.79, "BEEF-vdW": -1.31}, "energy_per_area_in_rev-vdW-DF2_eV_per_nm²": -6.1, "change_of_work_function_eV": {"rev-vdW-DF2": -0.44, "r²SCAN+rVV10": -0.4, "optB88-vdW": -0.42, "BEEF-vdW": -0.33}, "tilt_of_each_tail_degrees": [55, 55], "thickness_Å": 5.3, "gauche_bonds_within_the_cell's_tails": 0, "each_molecule's_bonds_to_the_face_Å": ["S–La 3.06, S–La 3.11, S–La 3.12", "S–La 3.06, S–La 3.11, S–La 3.13"], "packings_relaxed_with_the_potential": 383, "DFT's_other_packings_above_it_eV_per_molecule": [0.23, 0.23, 0.26, 0.34], "notes_on_the_results": {"doubts": ["One of the face's O has moved by 2.4 Å under the layer, and the values include that change of the face."]}}, {"molecules_per_nm²": 2.99, "area_per_molecule_Å²": 33.4, "molecules_in_the_cell": 2, "k_points": "2×3", "energy_of_the_equation_per_molecule_eV": {"rev-vdW-DF2": -1.37, "r²SCAN+rVV10": -1.6, "optB88-vdW": -1.52, "BEEF-vdW": -1.07}, "energy_per_area_in_rev-vdW-DF2_eV_per_nm²": -4.1, "change_of_work_function_eV": {"rev-vdW-DF2": -0.42, "r²SCAN+rVV10": -0.39, "optB88-vdW": -0.41, "BEEF-vdW": -0.31}, "tilt_of_each_tail_degrees": [90, 70], "thickness_Å": 4.4, "gauche_bonds_within_the_cell's_tails": 0, "each_molecule's_bonds_to_the_face_Å": ["S–La 3.03, S–La 3.04, S–La 3.26", "S–La 3.08, S–La 3.09, S–La 3.11"], "packings_relaxed_with_the_potential": 350, "DFT's_other_packings_above_it_eV_per_molecule": [0.01, 0.06], "notes_on_the_results": {"doubts": ["One of the face's O has moved by 1.1 Å under the layer, and the values include that change of the face."]}}], "between_the_densities": {"molecules_per_nm²_with_the_lowest_energy_per_molecule": {"rev-vdW-DF2": 3.74, "r²SCAN+rVV10": 3.74, "optB88-vdW": 3.74, "BEEF-vdW": 3.74}, "one_density_is_within_0.05_eV_of_the_lowest_in_every_method": true, "energy_of_each_added_molecule_eV": {"from 2.99 to 3.74 per nm²": {"rev-vdW-DF2": -2.7, "r²SCAN+rVV10": -2.8, "optB88-vdW": -2.8, "BEEF-vdW": -2.3}, "from 3.74 to 4.99 per nm²": {"rev-vdW-DF2": 0.2, "r²SCAN+rVV10": -0.1, "optB88-vdW": 0.2, "BEEF-vdW": 1.5}}, "note": "An added molecule's energy is a small difference between two layers, which magnifies their errors several times."}, "structure_of_one_layer": {"molecules_per_nm²": 3.74, "cell_Å": [[-7.857, 0.0, 0.0], [0.0, -6.805, 0.0], [0.0, 0.0, 36.0]], "atoms_Å": ["O -3.93 -2.27 1.00 held", "La -5.89 -1.14 1.60 held", "O -1.97 -3.40 3.11 held", "La -3.93 -2.27 4.59 held", "O -5.90 -1.14 5.24 held", "O -4.02 -2.33 7.07", "La -5.80 -1.04 7.71", "O -1.36 -0.84 10.08", "La -3.79 -2.15 10.66", "O -6.08 -1.34 10.14", "O -0.00 -2.27 1.00 held", "La -1.97 -1.14 1.60 held", "O -5.90 -3.40 3.11 held", "La -0.00 -2.27 4.59 held", "O -1.97 -1.14 5.24 held", "O 0.07 -2.22 7.14", "La -2.03 -1.23 7.75", "O -3.84 -0.05 9.05", "La -0.05 -2.47 11.01", "O -2.11 -3.41 12.07", "O -1.97 -5.67 1.00 held", "La -3.93 -4.54 1.60 held", "O -0.00 0.00 3.11 held", "La -1.97 -5.67 4.59 held", "O -3.93 -4.54 5.24 held", "O -1.89 -5.73 7.07", "La -3.87 -4.63 7.75", "O -4.55 -4.24 10.08", "La -2.11 -5.55 10.66", "O -3.80 -6.81 12.07", "O -5.89 -5.67 1.00 held", "La -0.00 -4.54 1.60 held", "O -3.93 0.00 3.11 held", "La -5.90 -5.67 4.59 held", "O -0.00 -4.54 5.24 held", "O -5.98 -5.62 7.14", "La -0.10 -4.45 7.71", "O -2.06 -3.45 9.05", "La -5.86 -5.87 11.01", "O 0.18 -4.74 10.14", "S -8.18 -6.85 12.85", "C -7.94 -6.25 14.57", "C -8.81 -5.03 14.87", "C -8.70 -4.54 16.31", "C -9.55 -3.29 16.55", "H -6.88 -5.99 14.71", "H -8.18 -7.07 15.26", "H -9.86 -5.27 14.64", "H -8.51 -4.22 14.18", "H -7.64 -4.32 16.55", "H -9.01 -5.34 17.01", "H -10.62 -3.50 16.36", "H -9.25 -2.47 15.87", "H -9.46 -2.92 17.58", "S -5.58 -3.45 12.85", "C -5.84 -2.85 14.57", "C -4.98 -1.63 14.88", "C -5.10 -1.13 16.32", "C -4.26 0.13 16.56", "H -5.60 -3.67 15.27", "H -6.90 -2.59 14.71", "H -5.26 -0.82 14.18", "H -3.91 -1.87 14.67", "H -4.79 -1.92 17.02", "H -6.16 -0.91 16.54", "H -4.55 0.94 15.86", "H -3.19 -0.08 16.40", "H -4.37 0.51 17.59", "H -3.47 -6.90 12.98", "H -2.43 -3.50 12.98"]}, "run_times": ["rev-vdW-DF2 relaxation of a molecule in VASP, with the learned potential PET-MAD-S choosing the steps, 2 runs (15 atoms): 190 to 277 s each on 32 vCPUs (AMD EPYC).", "single points of a molecule in VASP, in rev-vdW-DF2, optB88-vdW, BEEF-vdW (15 atoms): 207 s on 32 vCPUs (Intel Xeon).", "single points of a molecule in VASP, in r²SCAN+rVV10 (15 atoms): 176 s on 32 vCPUs (Intel Xeon).", "search over packings with the learned potential PET-MAD-S and D3, 21 runs (48 to 80 atoms): 265 to 637 s each on 32 vCPUs (AMD EPYC, Intel Xeon).", "rev-vdW-DF2 relaxation in VASP, with the learned potential PET-MAD-S choosing the steps, 11 runs (60 to 80 atoms): 413 to 1,041 s each on 32 vCPUs (AMD EPYC, Intel Xeon).", "rev-vdW-DF2 relaxation in VASP, with the learned potential PET-MAD-S choosing the steps, 7 runs (30 to 50 atoms): 453 to 2,650 s each on 16 vCPUs (AMD EPYC, Intel Xeon).", "single points in VASP, in rev-vdW-DF2, optB88-vdW, BEEF-vdW, 3 runs (60 to 80 atoms): 569 to 1,566 s each on 32 vCPUs (AMD EPYC, Intel Xeon).", "single points in VASP, in r²SCAN+rVV10, 6 runs (30 to 80 atoms): 914 to 2,161 s each on 32 vCPUs (AMD EPYC, Intel Xeon).", "single points in VASP, in rev-vdW-DF2, with spin, 3 runs (60 to 80 atoms): 511 to 873 s each on 32 vCPUs (AMD EPYC, Intel Xeon).", "single points in VASP, in rev-vdW-DF2, optB88-vdW, BEEF-vdW, 3 runs (30 to 50 atoms): 2,128 to 2,767 s each on 16 vCPUs (AMD EPYC, Intel Xeon)."]}